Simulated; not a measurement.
{"property": "nucleation of a metal on a surface: a small cluster, flat against heaped", "metal": "Cu", "atoms": 2, "substrate": "α-cristobalite SiO₂(101) with 4.9 Si–H per nm²", "series": ["Cu clusters on α-cristobalite SiO₂(101) with 4.9 Si–H per nm², by the number of atoms", "Clusters of 2 atoms on α-cristobalite SiO₂(101) with 4.9 Si–H per nm², by the metal", "Clusters of 2 Cu atoms, by the substrate"], "slab": "The slab was cut from the bulk crystal, with two sheets of tetrahedra. Its lowest layers are held at the bulk's places, and their cut bonds are capped with H. Its top was annealed with the learned potential PET-MAD-S 1.6, and r²SCAN+rVV10 then chose among several forms. Its cell has 104 atoms.", "method": "Plane-wave PAW DFT, with a dipole correction, a 2×2 k-mesh and 0.03 eV of Gaussian smearing, from which the energies are extrapolated to none. r²SCAN+rVV10 (cutoff 570 eV) chose the structures. PBEsol (510 eV) and rev-vdW-DF2 (510 eV) relaxed those again wherever they give a value, with no wider search. All are on r²SCAN+rVV10's lattice. HSE06+D3(BJ) (510 eV) gives single points on r²SCAN+rVV10's structures. In the DFT code each final energy had a search for lower electronic states with collinear spins, which doesn't try every magnetic order. There is no spin–orbit, zero-point or thermal term, and no vibrations were calculated. The free atom is in each method's lowest state, which needn't be the real atom's.", "search": "The learned potentials PET-MAD-S v1.6.0 and PET-OMat-S v1.0.0 (with D3) and a third one relaxed 350 random, grown and altered starts, and any that split or came within 4.3 Å of its periodic image was dropped. r²SCAN+rVV10 at 450 eV on a 1×1 k-mesh shifted off Γ began to relax 16 of their low structures, and went on with 8, of which 3 had the full settings. A potential also chose some of the relaxations' steps, but every structure here ends on DFT's own forces (at most 0.06 eV/Å, or 0.08 in the other relaxed methods).", "definitions": "A cluster is heaped if an atom sits on top of others, or stands over 1.2 Å above one and clearly further from the slab, so an upright one counts. Any other is called flat, and can be tilted, puckered or even three-dimensional. Either may be a saddle. One under which a bond of the slab has parted counts apart, as reacted. Reactions, alloying and defects weren't searched for. But for their difference, the energies are of the lower of flat and heaped, and a positive binding is a gain.", "known_errors": "This method missed our own marks against measurements. In r²SCAN+rVV10, dimers' binding on metals had a median error of 47% (0.09 eV; always guessing the measured median gives 34%), too strong in 6 of 14, with the right sign in 10 of 11 changes over 0.1 eV. Lone atoms' binding, nearly all on metals, had a median error of 26% (0.53 eV; always guessing the measured median gives 15%), too strong in 21 of 26, with the right sign in 48 of 62 changes over 0.1 eV. Whether the flat cluster of six is the lower gave the observed wetting in 50 of 59 pairs, and wrongly said 'wets' in 9 and 'does not wet' in 0, while guessing that metals alone are wetted gets 50. No nitride, silica or passivated face was among these. A search of twice the effort from another seed, on 25 random pairs of this sort, ended over 0.1 eV lower for 8 of 129 structures and as much higher for 1 (by at most 1.2 eV, or 11% of that one's binding against free atoms). It found 6 forms that the first hadn't, and missed 3. With a denser mesh (and a metal one layer thicker) or a wider sheet, the binding per atom of 12 clusters of four against free atoms moved by at most 0.09 eV (2%). Heaped less flat moved by at most 0.11 eV (10% of its mean size), but for one case whose new search missed the lowest heap, by 2.0 eV.", "energies_eV": {"heaped less flat, for the whole cluster (positive if flat is lower)": {"r²SCAN+rVV10": 0.24, "PBEsol": 0.46, "rev-vdW-DF2": 0.0, "HSE06+D3(BJ)": -0.09}, "binding per atom, against lone adatoms": {"r²SCAN+rVV10": 1.32, "PBEsol": 1.56, "rev-vdW-DF2": 1.23, "HSE06+D3(BJ)": 1.14}, "binding of the last atom, against a lone adatom": {"r²SCAN+rVV10": 2.64, "PBEsol": 3.11, "rev-vdW-DF2": 2.46, "HSE06+D3(BJ)": 2.27}, "energy per atom over the bulk metal": {"r²SCAN+rVV10": 2.46, "PBEsol": 2.3, "rev-vdW-DF2": 2.2}, "binding per atom, against free atoms": {"r²SCAN+rVV10": 1.67, "PBEsol": 1.77, "rev-vdW-DF2": 1.39, "HSE06+D3(BJ)": 1.29}}, "agreement_on_the_sign": {"heaped less flat, for the whole cluster (positive if flat is lower)": "the methods disagree", "binding per atom, against lone adatoms": "all 4 methods agree"}, "structures_in_r²SCAN+rVV10": {"surface_cell_ang": [[12.86, 0.0], [-2.05, 12.69]], "flat": {"shape": "a line", "raised_atoms": 0, "distances_between_neighbours_ang": [2.23], "each_atom's_nearest_in_the_slab_ang": ["H 1.59, Si 2.39", "H 1.59, Si 2.35"], "heights_over_the_clean_slab's_highest_atom_but_H_ang": [1.54, 1.76], "largest_move_of_a_slab_atom_but_H_ang": 0.24, "bader_charge_e": -0.03, "atoms'_Hirshfeld_moments_muB": [0.0, 0.0], "moment_of_the_cell_muB": 0.0, "highest_filled_and_lowest_empty_level_on_the_mesh_from_the_vacuum_eV": [-5.2, -2.18], "binding_within_the_cluster_lifted_off_and_frozen_eV": 2.25, "binding_of_that_frozen_cluster_to_the_slab_eV": 1.1, "distance_to_its_periodic_image_ang": 10.7, "atoms_from_its_middle_ang": ["Cu 0.01 -1.11 -0.11", "Cu -0.01 1.11 0.11"], "nearest_slab_atoms_ang": ["H 0.15 -2.63 -0.54", "H 0.06 2.69 -0.08", "Si 0.31 2.65 -1.64", "Si 0.15 -2.42 -2.10", "O 0.51 1.46 -2.73", "O 0.77 -1.19 -2.95", "O -1.35 -2.75 -2.61", "O -0.99 3.48 -2.12"]}, "heaped": {"shape": "a line", "raised_atoms": 1, "distances_between_neighbours_ang": [2.19], "each_atom's_nearest_in_the_slab_ang": ["H 3.45", "O 2.05"], "heights_over_the_clean_slab's_highest_atom_but_H_ang": [3.02, 1.48], "largest_move_of_a_slab_atom_but_H_ang": 0.15, "bader_charge_e": 0.02, "atoms'_Hirshfeld_moments_muB": [0.0, 0.0], "moment_of_the_cell_muB": 0.0, "highest_filled_and_lowest_empty_level_on_the_mesh_from_the_vacuum_eV": [-4.43, -1.9], "binding_within_the_cluster_lifted_off_and_frozen_eV": 2.26, "binding_of_that_frozen_cluster_to_the_slab_eV": 0.84, "distance_to_its_periodic_image_ang": 11.7, "atoms_from_its_middle_ang": ["Cu 0.66 -0.41 0.77", "Cu -0.66 0.41 -0.77"], "nearest_slab_atoms_ang": ["O -1.86 1.19 -2.24", "H -3.46 -0.20 -0.90", "O 0.53 1.39 -3.29", "Si -3.25 0.28 -2.27", "Si -0.94 2.04 -3.30", "O -0.80 -2.01 -2.71", "H 2.01 2.28 -1.38"]}}, "states_in_HSE06+D3(BJ)": {"flat": {"moment_of_the_cell_muB": 0.0, "highest_filled_and_lowest_empty_level_on_the_mesh_from_the_vacuum_eV": [-5.21, -1.85]}, "heaped": {"moment_of_the_cell_muB": 0.0, "highest_filled_and_lowest_empty_level_on_the_mesh_from_the_vacuum_eV": [-5.07, -1.54]}, "clean slab": {"band_edges_from_the_vacuum_on_a_2x2_mesh_through_Gamma_eV": [-8.93, -0.38]}, "D3's_part_of_heaped_less_flat_which_can_jump_with_coordination_eV": 0.08}, "lone_adatom": {"binding_against_the_free_atom_eV": {"r²SCAN+rVV10": 0.35, "PBEsol": 0.22, "rev-vdW-DF2": 0.17, "HSE06+D3(BJ)": 0.15}, "in_r²SCAN+rVV10": {"each_atom's_nearest_in_the_slab_ang": ["O 2.19"], "heights_over_the_clean_slab's_highest_atom_but_H_ang": [1.65], "largest_move_of_a_slab_atom_but_H_ang": 0.11, "bader_charge_e": 0.03, "atoms'_Hirshfeld_moments_muB": [0.8], "moment_of_the_cell_muB": 1.0, "highest_filled_and_lowest_empty_level_on_the_mesh_from_the_vacuum_eV": [-4.33, -2.8]}}, "free_atom's_unpaired_electrons": {"r²SCAN+rVV10": 1.0, "PBEsol": 1.0, "rev-vdW-DF2": 1.0, "HSE06+D3(BJ)": 1.0}, "bulk_metal_cohesive_energy_eV": {"r²SCAN+rVV10": 4.14, "PBEsol": 4.08, "rev-vdW-DF2": 3.6}, "clean_slab_in_r²SCAN+rVV10": {"band_edges_from_the_vacuum_on_a_2x2_mesh_through_Gamma_eV": [-8.14, -0.75]}, "run_times": ["relaxations with a learned potential, and not DFT, 6 runs (105 to 106 atoms): 1 to 12 s each on one shared H100.", "search for a cluster's structures on the learned potential PET-MAD-S v1.6.0, 2 runs (105 to 106 atoms): 202 to 337 s each on 8 vCPUs (Intel Xeon).", "search for a cluster's structures on the learned potential PET-OMat-S v1.0.0, 2 runs (105 to 106 atoms): 220 to 341 s each on 8 vCPUs (Intel Xeon).", "r²SCAN+rVV10 points of a first look at a cluster, in the DFT code, 9 runs (105 to 106 atoms): 100 to 513 s each on 8 vCPUs (AMD EPYC, Intel Xeon).", "r²SCAN+rVV10 points of a first look at a cluster (first steps chosen on PET-MAD-S v1.6.0, corrected to them), in the DFT code, 8 runs (105 to 106 atoms): 120 to 343 s each on 8 vCPUs (AMD EPYC, AMD EPYC 9755, Intel Xeon).", "r²SCAN+rVV10 points of a first look at a cluster (first steps chosen on PET-OMat-S v1.0.0, corrected to them), in the DFT code, 7 runs (105 to 106 atoms): 96 to 191 s each on 8 vCPUs (AMD EPYC, AMD EPYC 9755, Intel Xeon).", "r²SCAN+rVV10 points that relax a cluster (first steps chosen on PET-OMat-S v1.0.0, corrected to them), in the DFT code, 3 runs (106 atoms): 83 to 186 s each on 8 vCPUs (AMD EPYC, AMD EPYC 9755, Intel Xeon).", "r²SCAN+rVV10 points that relax a cluster (first steps chosen on PET-MAD-S v1.6.0, corrected to them), in the DFT code, 2 runs (106 atoms): 75 to 102 s each on 8 vCPUs (Intel Xeon).", "r²SCAN+rVV10 points that relax a cluster, in the DFT code, 7 runs (105 to 106 atoms): 55 to 294 s each on 8 vCPUs (AMD EPYC, AMD EPYC 9755).", "r²SCAN+rVV10 points that relax a cluster, with the search for lower states (first steps chosen on PET-MAD-S v1.6.0, corrected to them), in the DFT code (106 atoms): 642 s on 16 vCPUs (Intel Xeon Platinum 8488C).", "r²SCAN+rVV10 points that relax a cluster, with the search for lower states, in the DFT code, 4 runs (105 to 106 atoms): 597 to 1,062 s each on 16 vCPUs (Intel Xeon).", "PBEsol points that relax a cluster, with the search for lower states (first steps chosen on PET-MAD-S v1.6.0, corrected to them), in the DFT code (106 atoms): 304 s on 16 vCPUs (Intel Xeon).", "rev-vdW-DF2 points that relax a cluster, with the search for lower states (first steps chosen on PET-MAD-S v1.6.0, corrected to them), in the DFT code (106 atoms): 137 s on 16 vCPUs (AMD EPYC).", "HSE06+D3(BJ) single point of a cluster on its slab, with the search for lower states, in the DFT code, 3 runs (105 to 106 atoms): 41 to 44 s each on one H100.", "r²SCAN+rVV10 single points of a cluster lifted off its slab, with the search for lower states, in the DFT code, 2 runs (2 atoms): 37 to 53 s each on 8 vCPUs (AMD EPYC).", "PBEsol points that relax a cluster, with the search for lower states, in the DFT code, 2 runs (105 to 106 atoms): 151 to 209 s each on 16 vCPUs (Intel Xeon, Intel Xeon 6975P-C).", "rev-vdW-DF2 points that relax a cluster, with the search for lower states, in the DFT code, 2 runs (105 to 106 atoms): 149 to 174 s each on 16 vCPUs (AMD EPYC).", "r²SCAN+rVV10 relaxation of a clean slab (104 atoms): 216 s on 16 vCPUs (Intel Xeon).", "test of whether clusters break a slab's bonds, on the learned potential PET-MAD-S v1.6.0 (108 atoms): 141 s on 4 vCPUs (Intel Xeon).", "test of whether clusters break a slab's bonds, on the learned potential PET-OMat-S v1.0.0 (108 atoms): 127 s on 4 vCPUs (Intel Xeon).", "drawing of a cluster's random starts, 14 runs (105 to 110 atoms): 2 to 4 s each on 4 vCPUs (AMD EPYC, Intel Xeon).", "PBEsol relaxation of a clean slab, 2 runs (104 atoms): 31 to 261 s each on 16 vCPUs (AMD EPYC, AMD EPYC 9755).", "rev-vdW-DF2 relaxation of a clean slab, 2 runs (104 atoms): 123 to 143 s each on 16 vCPUs (AMD EPYC, AMD EPYC 9755).", "r²SCAN+rVV10 single point of a clean slab, with the search for lower states, in the DFT code (104 atoms): 122 s on 16 vCPUs (AMD EPYC).", "r²SCAN+rVV10 states of a free atom in the DFT code (1 atoms): 40 s on 8 vCPUs (AMD EPYC).", "r²SCAN+rVV10 relaxation of a bulk metal in the DFT code (1 atoms): 10 s on 8 vCPUs (AMD EPYC).", "r²SCAN+rVV10 single point of a clean slab, for its band edges, in the DFT code (104 atoms): 17 s on 32 vCPUs (Intel Xeon).", "PBEsol single point of a clean slab, with the search for lower states, in the DFT code (104 atoms): 140 s on 16 vCPUs (AMD EPYC 9755).", "PBEsol states of a free atom in the DFT code (1 atoms): 11 s on 8 vCPUs (AMD EPYC).", "PBEsol relaxation of a bulk metal in the DFT code (1 atoms): 8 s on 8 vCPUs (AMD EPYC).", "rev-vdW-DF2 single point of a clean slab, with the search for lower states, in the DFT code (104 atoms): 222 s on 16 vCPUs (Intel Xeon).", "rev-vdW-DF2 states of a free atom in the DFT code (1 atoms): 20 s on 8 vCPUs (AMD EPYC).", "rev-vdW-DF2 relaxation of a bulk metal in the DFT code (1 atoms): 8 s on 8 vCPUs (AMD EPYC).", "HSE06+D3(BJ) single point of a clean slab, with the search for lower states, in the DFT code (104 atoms): 1,295 s on 32 vCPUs (AMD EPYC 9755).", "HSE06+D3(BJ) states of a free atom in the DFT code (1 atoms): 29 s on 8 vCPUs (AMD EPYC).", "HSE06+D3(BJ) single point of a clean slab, for its band edges, in the DFT code (104 atoms): 117 s on 32 vCPUs (AMD EPYC 9755)."]}